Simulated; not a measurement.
{"material": "P2₁/c Ba₂Bi₂O₅(100) on P-3m1 HfS₂(0001)", "family": "junctions of semiconductors and insulators", "design": {"substrate": "HfS2", "film": "Ba2Bi2O5", "fit": 1}, "method": "One abrupt interface between two stoichiometric slabs in vacuum, at 0 K, with the film strained to the substrate. Indices are on the axes of each space group's standard setting. Each crystal was relaxed beforehand in r²SCAN+rVV10 in VASP. The learned potential PET-MAD ranked its faces and endings, and with D3 chose the arrangement, and but for magnetic metals and some other magnets set the film's thinning and inner displacements and each slab's far face, which DFT holds as they are. r²SCAN+rVV10 in our DFT code (PAW, 480 eV, dipole correction) relaxed up to 6 Å on each side of the interface, and the same atoms of each slab alone, for up to three pairs of endings. The values are those of the pair with the highest work of separation less the cost of its two cuts, which is the potential's less what the bare slabs gain in DFT. Band edges are those of the unstrained bulk crystals in HSE06, plus any spin–orbit shift from r²SCAN in VASP, lined up by the atoms' potentials in each slab's middle, and followed to the interface along any field there.", "check_against_measurements": {"summary": "The valence offsets were compared with published measurements on 103 pairs, whatever face was measured, and the conduction offsets on 40, many of them derived from measured gaps. They were 0.91 and 0.93 eV off (root mean square). Half of the valence offsets were within 0.38 eV, but 19 missed by over 1 eV, and the worst by 3.9 eV. Sorted afterwards, those with a face that is said to be made neutral by a partly filled plane, or with a warning of a field, did no better than predicting no change, and those with a gap of over 6 eV were about 1.2 eV off. The work and the dipole are unchecked. About a fifth of the library was added after this comparison: most of its magnets, ordered alloys and semimetals, every crystal of over 24 atoms, and those with Pr, Nd or a noble gas.", "properties": {"valence offset": {"bar": "missed, with a mean error in a change of 0.92 eV, against a bar of 0.35 and 1.76 for predicting no change", "least_change_taken_as_resolved": "0.95 eV"}, "conduction offset": {"bar": "missed, with a mean error in a change of 0.70 eV, against a bar of 0.35 and 1.42 for predicting no change", "least_change_taken_as_resolved": "0.95 eV"}}}, "warnings": ["Nothing tests how far the two crystals would react in time, or whether this interface could be grown. Other faces, endings or oxygen contents can give very different values."], "caution": "Some of these results are doubtful; see the notes after them.", "substrate": {"formula": "HfS2", "space_group": "P-3m1", "lattice_lengths_A": [3.63, 3.63, 5.885], "face": "(0001)", "cells_in_the_ending": 1, "outer_planes_before_relaxing": "S, Hf at 1.4 Å, S at 2.9 Å", "on_the_relaxed_bare_face": "each element's outermost atom lies at a depth of 0.0 Å for S and 1.4 Å for Hf", "hse06_gap_eV": 1.85, "r2scan_rvv10_gap_without_spin_orbit_coupling_eV": 1.33, "spin_orbit_coupling_included": true, "bare_ionisation_energy_eV": 6.81, "bare_electron_affinity_eV": 4.96}, "film": {"formula": "Ba2Bi2O5", "space_group": "P2_1/c", "lattice_lengths_A": [7.339, 7.543, 6.07], "face": "(100)", "cells_in_the_ending": 1, "outer_planes_before_relaxing": "O, Bi₂ at 0.9 Å, O₄ at 2.2 Å, Ba₂ at 2.6 Å (the cut goes through a plane of O₂, and leaves it partly filled, with O)", "on_the_relaxed_bare_face": "each element's outermost atom lies at a depth of 0.0 Å for O, 0.4 Å for Bi and 2.3 Å for Ba", "note": "The lattice lengths are the unstrained crystal's, and the bare levels the strained film's.", "hse06_gap_eV": 2.73, "r2scan_rvv10_gap_without_spin_orbit_coupling_eV": 2.18, "spin_orbit_coupling_included": true, "bare_ionisation_energy_eV": 5.39, "bare_electron_affinity_eV": 2.66}, "fit": "1 cell of Ba₂Bi₂O₅(100) on 4 of HfS₂(0001), with [001] along [1-100], in 45.6 Å² and 102 atoms; the film is strained by +3.6% and −3.8% in the plane and +0.7% along its normal", "values": {"valence_offset_eV": -0.68, "conduction_offset_eV": 0.2, "work_of_separation_J_per_m2": 0.53, "shortest_distance_across_A": 2.0, "interface_dipole_eV": -2.1, "alignment": "straddling (type I), with the lower conduction edge in HfS₂ and the higher valence edge in HfS₂"}, "standard_errors": {}, "definitions": {"valence_offset_eV": "The film's valence edge less the substrate's.", "conduction_offset_eV": "The film's conduction edge less the substrate's.", "work_of_separation_J_per_m2": "The energy to part the interface into two relaxed slabs, with the film still strained.", "shortest_distance_across_A": "The shortest distance between an atom of the substrate and one of the film.", "interface_dipole_eV": "How far joining raises the film's levels against the substrate's, from where a common vacuum level puts them."}, "search": ["the learned potential PET-MAD, with D3's dispersion, relaxed 32 placings, and has a work of separation of 0.53 J/m² for this one", "HfS₂ ends, before relaxing and in one cell of its face, in S, Hf at 1.4 Å, S at 2.9 Å", "Ba₂Bi₂O₅ ends, before relaxing and in one cell of its face, in O, Bi₂ at 0.9 Å, O₄ at 2.2 Å, Ba₂ at 2.6 Å (the cut goes through a plane of O₂, and leaves it partly filled, with O)"], "other_endings": [], "bonding": "shortest distance across 2.00 Å (O–Hf, the film's atom first); contacts within 1.17 times their covalent radii and 0.7 Å of both atoms' shortest: O–Hf 2.2 per nm² at 2.00 Å", "structure": {"cell_A": [[0.0, 6.287, 0.0], [-7.26, 0.0, 0.0], [0.0, 0.0, 57.6]], "symbols": "S Hf S S Hf S S Hf S S Hf S S Hf S S Hf S S Hf S S Hf S S Hf S S Hf S S Hf S S Hf S S Hf S S Hf S S Hf S S Hf S O Bi Bi O O O O Ba Ba Ba Ba O O O O Bi Bi O O Bi Bi O O O O Ba Ba Ba Ba O O O O Bi Bi O O Bi Bi O O O O Ba Ba Ba Ba O O O O Bi Bi O", "substrate_atoms": 48, "positions_from_the_learned_potential_A": [[-1.82, 1.04, 7.09], [-3.64, 6.27, 8.52], [-3.63, 2.09, 9.96], [-1.81, 1.05, 12.97], [-3.63, 6.29, 14.4], [-3.63, 2.1, 15.84], [-1.81, 1.05, 18.85], [-3.63, 6.29, 20.29], [-3.63, 2.1, 21.72], [-2.02, 1.01, 24.91], [-3.59, 0.07, 26.97], [-3.66, 2.48, 27.57], [-3.63, 4.18, 7.09], [-5.45, 3.13, 8.52], [-5.45, 5.23, 9.96], [-3.63, 4.19, 12.97], [-5.44, 3.14, 14.4], [-5.44, 5.24, 15.84], [-3.63, 4.19, 18.85], [-5.44, 3.14, 20.29], [-5.44, 5.24, 21.72], [-3.65, 4.47, 24.84], [-5.47, 3.2, 25.95], [-5.72, 5.15, 27.6], [-5.45, 1.04, 7.09], [-0.01, 6.27, 8.52], [-0.0, 2.09, 9.96], [-5.44, 1.05, 12.97], [0.0, 0.0, 14.4], [-7.26, 2.1, 15.84], [-5.44, 1.05, 18.85], [0.0, 0.0, 20.29], [-7.26, 2.1, 21.72], [-5.29, 1.0, 24.89], [-0.03, 0.1, 26.01], [-0.04, 2.17, 27.47], [-0.0, 4.18, 7.09], [-1.82, 3.13, 8.52], [-1.82, 5.23, 9.96], [-0.0, 4.19, 12.97], [-1.81, 3.14, 14.4], [-1.81, 5.24, 15.84], [-0.0, 4.19, 18.85], [-1.81, 3.14, 20.29], [-1.81, 5.24, 21.72], [-0.02, 4.27, 24.56], [-1.84, 3.25, 25.96], [-1.54, 5.11, 27.65], [-7.14, 4.97, 50.51], [-1.98, 4.11, 49.96], [-0.22, 0.71, 50.1], [-6.02, 0.74, 48.66], [-3.64, 3.91, 48.61], [-1.67, 5.99, 48.84], [-1.06, 2.76, 48.66], [-6.08, 4.29, 48.25], [-3.6, 1.3, 48.11], [-7.2, 1.24, 46.34], [-2.53, 4.39, 46.28], [-4.66, 6.03, 45.76], [-5.06, 2.85, 45.81], [-0.07, 4.82, 45.9], [-2.38, 1.62, 45.83], [-3.94, 1.68, 44.48], [-5.83, 4.84, 44.48], [-6.71, 0.42, 43.6], [-3.08, 3.56, 43.59], [-2.21, 5.44, 42.7], [-0.32, 2.28, 42.71], [-6.04, 2.37, 41.35], [-3.76, 5.51, 41.35], [-1.42, 1.08, 41.37], [-1.12, 4.24, 41.37], [-6.2, 5.84, 40.91], [-3.59, 2.69, 40.91], [-7.21, 2.68, 39.02], [-2.56, 5.82, 39.01], [-4.73, 1.15, 38.55], [-5.03, 4.27, 38.56], [-0.11, 6.14, 38.58], [-2.39, 3.01, 38.57], [-3.94, 3.08, 37.22], [-5.83, 6.24, 37.22], [-6.71, 1.82, 36.34], [-3.08, 4.96, 36.33], [-2.21, 0.55, 35.44], [-0.32, 3.68, 35.45], [-6.06, 3.72, 34.05], [-3.72, 0.57, 34.02], [-1.45, 2.5, 34.13], [-1.05, 5.63, 34.18], [-6.2, 0.96, 33.66], [-3.58, 4.11, 33.68], [-7.23, 4.04, 31.73], [-2.57, 0.96, 31.63], [-4.77, 2.53, 31.25], [-5.16, 5.68, 31.23], [-0.14, 1.39, 31.33], [-2.4, 4.58, 31.38], [-3.88, 4.38, 29.96], [-5.8, 1.1, 30.0], [-3.55, 0.15, 29.0]], "relaxed_positions_A": [[-1.82, 1.04, 7.09], [-3.64, 6.27, 8.52], [-3.63, 2.09, 9.96], [-1.81, 1.05, 12.97], [-3.63, 6.29, 14.4], [-3.63, 2.1, 15.84], [-1.81, 1.05, 18.85], [-3.63, 6.29, 20.29], [-3.63, 2.1, 21.72], [-2.01, 1.01, 24.88], [-3.59, 0.07, 27.02], [-3.67, 2.49, 27.57], [-3.63, 4.18, 7.09], [-5.45, 3.13, 8.52], [-5.45, 5.23, 9.96], [-3.63, 4.19, 12.97], [-5.44, 3.14, 14.4], [-5.44, 5.24, 15.84], [-3.63, 4.19, 18.85], [-5.44, 3.14, 20.29], [-5.44, 5.24, 21.72], [-3.66, 4.46, 24.81], [-5.46, 3.2, 25.93], [-5.72, 5.15, 27.6], [-5.45, 1.04, 7.09], [-0.01, 6.27, 8.52], [-0.0, 2.09, 9.96], [-5.44, 1.05, 12.97], [0.0, 0.0, 14.4], [-7.26, 2.1, 15.84], [-5.44, 1.05, 18.85], [0.0, 0.0, 20.29], [-7.26, 2.1, 21.72], [-5.31, 1.01, 24.86], [-0.03, 0.1, 25.99], [-0.05, 2.16, 27.47], [-0.0, 4.18, 7.09], [-1.82, 3.13, 8.52], [-1.82, 5.23, 9.96], [0.0, 4.19, 12.97], [-1.81, 3.14, 14.4], [-1.81, 5.24, 15.84], [0.0, 4.19, 18.85], [-1.81, 3.14, 20.29], [-1.81, 5.24, 21.72], [-0.02, 4.26, 24.55], [-1.85, 3.24, 25.94], [-1.53, 5.1, 27.64], [-7.13, 4.95, 50.51], [-1.98, 4.09, 49.96], [-0.21, 0.69, 50.1], [-6.02, 0.72, 48.66], [-3.64, 3.89, 48.61], [-1.66, 5.97, 48.84], [-1.05, 2.74, 48.66], [-6.07, 4.27, 48.25], [-3.59, 1.28, 48.11], [-7.2, 1.22, 46.34], [-2.53, 4.37, 46.28], [-4.66, 6.0, 45.76], [-5.06, 2.83, 45.81], [-0.07, 4.8, 45.9], [-2.38, 1.6, 45.83], [-3.94, 1.66, 44.48], [-5.83, 4.82, 44.48], [-6.71, 0.4, 43.6], [-3.08, 3.54, 43.59], [-2.21, 5.42, 42.7], [-0.32, 2.26, 42.71], [-6.04, 2.35, 41.35], [-3.76, 5.49, 41.35], [-1.41, 1.06, 41.37], [-1.12, 4.22, 41.37], [-6.2, 5.81, 40.91], [-3.59, 2.67, 40.91], [-7.21, 2.66, 39.02], [-2.56, 5.8, 39.01], [-4.73, 1.13, 38.55], [-5.03, 4.25, 38.56], [-0.1, 6.12, 38.58], [-2.39, 2.99, 38.57], [-3.94, 3.05, 37.22], [-5.83, 6.21, 37.22], [-6.71, 1.8, 36.34], [-3.08, 4.94, 36.33], [-2.21, 0.53, 35.44], [-0.32, 3.66, 35.45], [-6.05, 3.7, 34.07], [-3.71, 0.55, 34.03], [-1.45, 2.48, 34.13], [-1.05, 5.61, 34.17], [-6.19, 0.94, 33.67], [-3.59, 4.09, 33.69], [-7.24, 4.04, 31.77], [-2.56, 0.96, 31.64], [-4.76, 2.52, 31.27], [-5.17, 5.68, 31.26], [-0.13, 1.38, 31.36], [-2.4, 4.58, 31.4], [-3.91, 4.38, 29.99], [-5.79, 1.1, 30.03], [-3.55, 0.15, 29.02]], "largest_force_eV_per_A": 0.057}, "notes_on_the_results": {"warnings": ["Ba₂Bi₂O₅'s bare levels, and so the dipole, are those of its partly filled plane, and may be far from a real surface's. So may the line-up, where the crystals hardly bond."]}, "run_times": ["structure search with the learned potential PET-MAD and D3 (102 atoms): 193 s on 16 vCPUs (AMD EPYC).", "r²SCAN+rVV10 potentials and edges of a bulk crystal in our DFT code, 2 runs (3 to 18 atoms): 5 to 12 s each on 16 vCPUs (AMD EPYC, Intel Xeon).", "HSE06 band edges of a bulk crystal in our DFT code (3 atoms): 8 s on 16 vCPUs (AMD EPYC).", "HSE06 band edges of a bulk crystal in our DFT code (18 atoms): 12 s on 60 vCPUs (AMD EPYC).", "r²SCAN+rVV10 relaxation of a slab in our DFT code, 3 runs (48 to 102 atoms): 17 to 282 s each on 16 vCPUs (AMD EPYC).", "r²SCAN+rVV10 single point of a slab in our DFT code, 3 runs (48 to 102 atoms): 15 to 177 s each on 16 vCPUs (AMD EPYC)."]}